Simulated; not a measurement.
{"series": "Interstitial S at the dislocations of Mo", "what_changes": "the dislocation", "about": "These values are gathered from the members' own records, and the series may have further members that aren't given here. A pair of members is compared in the methods that have both. The methods disagree on it if two put it in opposite orders, each by more than any stated margin, and it's otherwise too close to tell if one is within that margin. Signs are counted likewise. A percentage is null where the mean size is within the margin. Agreement between methods doesn't show that they're right.", "quantities": [{"quantity": "the binding energy at the best place found, in eV (positive for attraction)", "methods_and_checks": ["Plane-wave PAW DFT, on periodic arrays of dislocations 1 to 4 nm apart. PBEsol relaxed the structures, or RPBE those of Fe, Co and Ni, and the other methods are single points. This kind of calculation narrowly missed its check against measurements. r²SCAN gave 9 of 13 bindings within a factor of 1.5 (median error 18%), while H in Al, N in Fe, O in Ta and Ag in Al were 36 to 70% too weak. Differences between like cases had 13 of 16 signs right, but a median error of 53%, where 50% was allowed. That covers only the hosts Al, Fe, Ni, Cu, Ag, Ta and W."], "members": [{"member": "1/2⟨111⟩ edge dislocation", "PBEsol": 4.68, "r²SCAN": 4.72, "RPBE": 4.4}, {"member": "1/2⟨111⟩ screw dislocation", "PBEsol": 3.64, "r²SCAN": 3.64, "RPBE": 3.42}, {"member": "1/2⟨111⟩ 71° mixed dislocation", "PBEsol": 4.75, "r²SCAN": 4.81, "RPBE": 4.45}, {"member": "⟨100⟩ edge dislocation", "PBEsol": 6.17, "r²SCAN": 6.23, "RPBE": 5.77}], "agreement": {"margin": 0.03, "all methods": {"on_each_member's_sign": {"agree": 4, "disagree": 0}, "on_each_pair's_order": {"agree": 6, "disagree": 0}}, "r²SCAN against PBEsol": {"on_each_member's_sign": {"agree": 4, "disagree": 0}, "on_each_pair's_order": {"agree": 6, "disagree": 0}, "mean_difference": 0.04, "mean_absolute_difference_as_percent_of_the_mean_size": 0.8, "mean_absolute_difference_in_changes_between_members_as_percent_of_their_mean_size": 2.6}, "RPBE against PBEsol": {"on_each_member's_sign": {"agree": 4, "disagree": 0}, "on_each_pair's_order": {"agree": 6, "disagree": 0}, "mean_difference": -0.3, "mean_absolute_difference_as_percent_of_the_mean_size": 6.2, "mean_absolute_difference_in_changes_between_members_as_percent_of_their_mean_size": 7.3}}}]}